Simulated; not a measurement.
{"series": "Defects on a site of Ga in zinc-blende GaSb, at the charge -1", "what_changes": "the guest", "about": "These values are gathered from the members' own records, and the series may have further members that aren't given here. A pair of members is compared in the methods that have both. The methods disagree on it if two put it in opposite orders, each by more than any stated margin, and it's otherwise too close to tell if one is within that margin. Signs are counted likewise. A percentage is null where the mean size is within the margin. Agreement between methods doesn't show that they're right.", "quantities": [{"quantity": "the relaxation volume with the Fermi level tied to the valence band's edge, in Å³", "methods_and_checks": ["Plane-wave PAW DFT, from supercells' stresses, with each method on its own lattice. Against measurements, and as a share of their mean size, HSE06 missed the volumes of 12 dopants in Si, Ge, GaAs and diamond by 20% on average, the pressure shifts of 16 levels in Si, Ge, GaAs and InP by 19%, and the traceless dipoles of 6 defects in Si and diamond by 26%, with every clear sign right. Most of those levels' shifts are largely the band's own. No other host was checked, and so no oxide or nitride."], "members": [{"member": "Be on a site of Ga", "HSE06": -16.6, "DD-r²SCAN": -15.7, "r²SCAN": -16.1}, {"member": "Co on a site of Ga", "HSE06": -3.9, "DD-r²SCAN": -6.0, "r²SCAN": -7.9}, {"member": "Cr on a site of Ga", "HSE06": 3.8, "DD-r²SCAN": 3.2, "r²SCAN": 2.5}, {"member": "Cu on a site of Ga", "HSE06": -7.9, "DD-r²SCAN": -8.8, "r²SCAN": -9.3}, {"member": "Fe on a site of Ga", "HSE06": 0.2, "DD-r²SCAN": -1.6, "r²SCAN": -3.1}, {"member": "Mn on a site of Ga", "HSE06": 5.2, "DD-r²SCAN": 4.2, "r²SCAN": 3.1}, {"member": "Ni on a site of Ga", "HSE06": -7.0, "DD-r²SCAN": -9.1, "r²SCAN": -10.9}, {"member": "Ti on a site of Ga", "HSE06": 9.6, "DD-r²SCAN": 9.0, "r²SCAN": 8.1}, {"member": "Zn on a site of Ga", "HSE06": -2.0, "DD-r²SCAN": -2.7, "r²SCAN": -3.2}, {"member": "a vacancy of Ga", "HSE06": -22.7, "DD-r²SCAN": -21.6, "r²SCAN": -22.6}, {"member": "vanadium on a site of Ga", "HSE06": 5.3, "DD-r²SCAN": 4.8, "r²SCAN": 3.9}], "agreement": {"margin": 0.7, "all methods": {"on_each_member's_sign": {"agree": 10, "disagree": 0, "too_close_to_tell": 1}, "on_each_pair's_order": {"agree": 51, "disagree": 1, "too_close_to_tell": 3}}, "DD-r²SCAN against HSE06": {"on_each_member's_sign": {"agree": 10, "disagree": 0, "too_close_to_tell": 1}, "on_each_pair's_order": {"agree": 53, "disagree": 0, "too_close_to_tell": 2}, "mean_difference": -0.755, "mean_absolute_difference_as_percent_of_the_mean_size": 14.6, "mean_absolute_difference_in_changes_between_members_as_percent_of_their_mean_size": 10.5}, "r²SCAN against HSE06": {"on_each_member's_sign": {"agree": 10, "disagree": 0, "too_close_to_tell": 1}, "on_each_pair's_order": {"agree": 51, "disagree": 1, "too_close_to_tell": 3}, "mean_difference": -1.77, "mean_absolute_difference_as_percent_of_the_mean_size": 24.6, "mean_absolute_difference_in_changes_between_members_as_percent_of_their_mean_size": 14.8}}}]}